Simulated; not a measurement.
{"property": "nucleation of a metal on a surface: a small cluster", "metal": "Co", "atoms": 3, "substrate": "Si(100)-(2×1), with one OH and one H on each dimer, and every OH on the same side of the row", "series": ["Co clusters on Si(100)-(2×1), with one OH and one H on each dimer, and every OH on the same side of the row, by the number of atoms", "Clusters of 3 atoms on Si(100)-(2×1), with one OH and one H on each dimer, and every OH on the same side of the row, by the metal", "Clusters of 3 Co atoms, by the substrate"], "slab": "The slab was cut from the bulk crystal, with 7 atomic layers and an H-capped back. The lowest 2 layers and their H are held. Its cell has 84 atoms.", "method": "Plane-wave PAW DFT, with a dipole correction, a 2×2 k-mesh shifted off Γ and 0.03 eV of Gaussian smearing, from which the energies are extrapolated to none. r²SCAN+rVV10 (cutoff 570 eV) chose the structures. PBEsol (510 eV) and rev-vdW-DF2 (510 eV) relaxed those again wherever they give a value, with no wider search. All are on r²SCAN+rVV10's lattice. In the DFT code each final energy had a search for lower electronic states with collinear spins, which doesn't try every magnetic order. There is no spin–orbit, zero-point or thermal term, and no vibrations were calculated. The free atom is in each method's lowest state, which needn't be the real atom's.", "search": "The learned potentials PET-MAD-S v1.6.0 and PET-OMat-S v1.0.0 (with D3) and a third one relaxed 530 random, grown and altered starts, and any that split or came within 4.3 Å of its periodic image was dropped. r²SCAN+rVV10 at 450 eV on a 1×1 k-mesh shifted off Γ began to relax 9 of their low structures, and went on with 1, of which 1 had the full settings. A potential also chose some of the relaxations' steps, but every structure here ends on DFT's own forces (at most 0.06 eV/Å, or 0.08 in the other relaxed methods).", "definitions": "On the learned potentials most of this metal's clusters break bonds of this surface, so flat and heaped ones aren't compared. The energies are of the lowest structure that was met by relaxing clusters onto the surface, and include any reaction, so the binding against free atoms is only a lower bound. A positive binding is a gain.", "known_errors": "This method missed our own marks against measurements. In r²SCAN+rVV10, dimers' binding on metals had a median error of 47% (0.09 eV; always guessing the measured median gives 34%), too strong in 6 of 14, with the right sign in 10 of 11 changes over 0.1 eV. Lone atoms' binding, nearly all on metals, had a median error of 26% (0.53 eV; always guessing the measured median gives 15%), too strong in 21 of 26, with the right sign in 48 of 62 changes over 0.1 eV. Whether the flat cluster of six is the lower gave the observed wetting in 50 of 59 pairs, and wrongly said 'wets' in 9 and 'does not wet' in 0, while guessing that metals alone are wetted gets 50. No nitride, silica or passivated face was among these. A search of twice the effort from another seed, on 5 random pairs of this sort, ended over 0.1 eV lower for 3 of 10 structures and as much higher for 1 (by at most 0.6 eV, or 4% of that one's binding against free atoms).", "doubts": ["Some of these results are doubtful; see the notes after them."], "energies_eV": {"binding per atom, against lone adatoms": {"r²SCAN+rVV10": -0.03, "PBEsol": -0.13}, "energy per atom over the bulk metal": {"r²SCAN+rVV10": 1.19, "PBEsol": 0.78, "rev-vdW-DF2": 1.1}, "binding per atom, against free atoms": {"r²SCAN+rVV10": 3.7, "PBEsol": 5.04, "rev-vdW-DF2": 4.07}}, "agreement_on_the_sign": {"binding per atom, against lone adatoms": "too close to tell, as a value is within 0.04 eV of zero"}, "structures_in_r²SCAN+rVV10": {"surface_cell_ang": [[10.87, 0.0], [0.0, 10.87]], "lowest": {"shape": "planar", "raised_atoms": 1, "distances_between_neighbours_ang": [2.4, 2.75], "each_atom's_nearest_in_the_slab_ang": ["Si 2.27, Si 2.28, Si 2.32, Si 2.35, Si 2.39, Si 2.41", "Si 2.28, Si 2.38, Si 2.40, Si 2.43, Si 2.46", "Si 2.28, Si 2.28, Si 2.30, Si 2.36, Si 2.39, Si 2.56"], "heights_over_the_clean_slab's_highest_atom_but_H_ang": [-3.47, -5.1, -3.0], "largest_move_of_a_slab_atom_but_H_ang": 0.29, "bader_charge_e": -0.48, "atoms'_Hirshfeld_moments_muB": [0.5, 1.2, 1.2], "moment_of_the_cell_muB": 3.0, "highest_filled_and_lowest_empty_level_on_the_mesh_from_the_vacuum_eV": [-4.17, -3.68], "binding_within_the_cluster_lifted_off_and_frozen_eV": 3.13, "binding_of_that_frozen_cluster_to_the_slab_eV": 7.97, "distance_to_its_periodic_image_ang": 7.8, "atoms_from_its_middle_ang": ["Co -1.68 0.89 0.38", "Co 1.67 -0.13 -1.24", "Co 0.01 -0.75 0.86"], "nearest_slab_atoms_ang": ["Si -3.57 -0.08 1.19", "Si 2.19 -0.18 1.16", "Si 0.58 1.35 0.10", "Si -0.83 2.84 1.21", "Si -0.57 -2.95 1.10", "Si -0.70 -0.08 -1.52", "Si 1.26 -2.01 2.41", "Si -2.62 1.77 2.39", "Si -2.08 -1.44 -0.07", "Si 0.65 -1.45 -2.97", "Si 3.48 -1.50 -0.37", "Si 2.00 2.50 -1.51", "Si 2.03 -2.83 -1.66", "Si 3.39 1.24 -2.97", "Si 2.05 -0.12 -4.33", "Si 4.80 -0.13 -1.71", "Si -3.39 2.60 -1.67", "Si -4.76 1.24 -0.35", "Si -2.06 4.02 -0.37", "O 0.91 -1.60 3.99", "Si -2.01 1.23 -2.98"]}}, "lone_adatom": {"binding_against_the_free_atom_eV": {"r²SCAN+rVV10": 3.73, "PBEsol": 5.16}, "in_r²SCAN+rVV10": {"each_atom's_nearest_in_the_slab_ang": ["Si 2.11, Si 2.19, Si 2.27, Si 2.28, Si 2.28, Si 2.40"], "heights_over_the_clean_slab's_highest_atom_but_H_ang": [-1.98], "largest_move_of_a_slab_atom_but_H_ang": 0.21, "bader_charge_e": -0.72, "atoms'_Hirshfeld_moments_muB": [0.5], "moment_of_the_cell_muB": 1.0, "highest_filled_and_lowest_empty_level_on_the_mesh_from_the_vacuum_eV": [-4.57, -4.0]}}, "free_atom's_unpaired_electrons": {"r²SCAN+rVV10": 3.0, "PBEsol": 3.0, "rev-vdW-DF2": 3.0, "HSE06+D3(BJ)": 3.0}, "bulk_metal_cohesive_energy_eV": {"r²SCAN+rVV10": 4.89, "PBEsol": 5.82, "rev-vdW-DF2": 5.17}, "fcc_Co_over_the_hcp_that_is_the_reference_eV": {"r²SCAN+rVV10": -0.04, "PBEsol": 0.02, "rev-vdW-DF2": 0.02}, "clean_slab_in_r²SCAN+rVV10": {"band_edges_from_the_vacuum_on_a_2x2_mesh_through_Gamma_eV": [-4.86, -3.55]}, "other_runs": "Those of the lone adatom, the clean slab and the other references are in this pair's record of two atoms, and each smaller cluster's in its own.", "notes_on_the_results": {"doubts": ["The lone adatom lies 2.0 Å below the slab's highest atom but H, and so in the surface or a hollow of it.", "An atom of the lowest cluster of 2 lies 2.0 Å below the slab's highest atom but H, and so in the surface or a hollow of it.", "Under the lowest cluster, a slab atom over 4.5 Å away moved by 1.4 Å, so its energy may include a change of the surface itself.", "An atom of the lowest cluster lies 5.1 Å below the slab's highest atom but H, and so in the surface or a hollow of it.", "The cluster that the energies use lies wholly beneath the slab's top layer, so they say nothing of how the metal binds to this surface or wets it.", "The lowest cluster of 2 lies at another depth than this size's, by over 1.5 Å. So a binding that counts from such a one includes a change of place, and can be large and of either sign.", "On the learned potentials, bonds of the slab parted under 96% of the clusters of four that were let down on it. Such structures are many, so a lower one may well have been missed, for the lone adatom too."]}, "run_times": ["relaxations with a learned potential, and not DFT, 2 runs (87 atoms): 19 s each on one shared H100.", "search for a cluster's structures on the learned potential PET-MAD-S v1.6.0 (87 atoms): 2,052 s on 8 vCPUs (Intel Xeon).", "search for a cluster's structures on the learned potential PET-OMat-S v1.0.0 (87 atoms): 1,502 s on 8 vCPUs (AMD EPYC).", "r²SCAN+rVV10 points of a first look at a cluster, in the DFT code, 4 runs (87 atoms): 70 to 236 s each on 8 vCPUs (AMD EPYC, AMD EPYC 9755, Intel Xeon).", "r²SCAN+rVV10 points of a first look at a cluster (first steps chosen on PET-MAD-S v1.6.0, corrected to them), in the DFT code, 4 runs (87 atoms): 102 to 329 s each on 8 vCPUs (AMD EPYC, AMD EPYC 9755, Intel Xeon).", "r²SCAN+rVV10 points of a first look at a cluster (first steps chosen on PET-OMat-S v1.0.0, corrected to them), in the DFT code (87 atoms): 81 s on 8 vCPUs (AMD EPYC).", "r²SCAN+rVV10 points that relax a cluster (first steps chosen on PET-OMat-S v1.0.0, corrected to them), in the DFT code (87 atoms): 399 s on 8 vCPUs (Intel Xeon).", "r²SCAN+rVV10 points that relax a cluster, with the search for lower states (first steps chosen on PET-OMat-S v1.0.0, corrected to them), in the DFT code (87 atoms): 805 s on 16 vCPUs (Intel Xeon).", "PBEsol points that relax a cluster, with the search for lower states (first steps chosen on PET-OMat-S v1.0.0, corrected to them), in the DFT code (87 atoms): 688 s on 16 vCPUs (Intel Xeon).", "rev-vdW-DF2 points that relax a cluster, with the search for lower states (first steps chosen on PET-OMat-S v1.0.0, corrected to them), in the DFT code (87 atoms): 220 s on 16 vCPUs (AMD EPYC).", "r²SCAN+rVV10 single points of a cluster lifted off its slab, with the search for lower states, in the DFT code (3 atoms): 730 s on 8 vCPUs (AMD EPYC 9755)."]}